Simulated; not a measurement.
{"series": "incorporation of an adatom, as the crystal changes (dopant: Bi; face: (001)-2×1; cover: none)", "what_changes": "the crystal", "about": "These values are gathered from the members' own records, and the series may have further members that aren't given here. A pair of members is compared in the methods that have both. The methods disagree on it if two put it in opposite orders, each by more than any stated margin, and it's otherwise too close to tell if one is within that margin. Signs are counted likewise. A percentage is null where the mean size is within the margin. Agreement between methods doesn't show that they're right.", "quantities": [{"quantity": "the incorporation energy, in eV", "methods_and_checks": ["Plane-wave PAW DFT on slabs in the DFT code, with no zero-point terms. A learned potential proposed the structures, r²SCAN+rVV10 converged them, and any other method is a single point on those. This sort of energy hasn't been checked against measurements. RPBE has no dispersion term, so can put a state that dispersion binds, as it does a large adsorbed molecule, far too high. The methods' agreement is therefore also counted without it."], "members": [{"member": "Ge", "r²SCAN+rVV10": -0.22, "HSE06-D3(BJ)": -0.22, "rev-vdW-DF2": -0.25, "RPBE": -0.25}, {"member": "Si", "r²SCAN+rVV10": -0.15, "HSE06-D3(BJ)": -0.19, "rev-vdW-DF2": -0.17, "RPBE": 0.03}], "agreement": {"margin": 0.03, "all methods but RPBE": {"on_each_member's_sign": {"agree": 2, "disagree": 0}, "on_each_pair's_order": {"agree": 0, "disagree": 0, "too_close_to_tell": 1}}, "all methods": {"on_each_member's_sign": {"agree": 1, "disagree": 0, "too_close_to_tell": 1}, "on_each_pair's_order": {"agree": 0, "disagree": 0, "too_close_to_tell": 1}}, "HSE06-D3(BJ) against r²SCAN+rVV10": {"on_each_member's_sign": {"agree": 2, "disagree": 0}, "on_each_pair's_order": {"agree": 0, "disagree": 0, "too_close_to_tell": 1}, "mean_difference": -0.02, "mean_absolute_difference_as_percent_of_the_mean_size": 10.8, "mean_absolute_difference_in_changes_between_members_as_percent_of_their_mean_size": 57.1}, "rev-vdW-DF2 against r²SCAN+rVV10": {"on_each_member's_sign": {"agree": 2, "disagree": 0}, "on_each_pair's_order": {"agree": 1, "disagree": 0}, "mean_difference": -0.025, "mean_absolute_difference_as_percent_of_the_mean_size": 13.5, "mean_absolute_difference_in_changes_between_members_as_percent_of_their_mean_size": 14.3}, "RPBE against r²SCAN+rVV10": {"on_each_member's_sign": {"agree": 1, "disagree": 0, "too_close_to_tell": 1}, "on_each_pair's_order": {"agree": 1, "disagree": 0}, "mean_difference": 0.075, "mean_absolute_difference_as_percent_of_the_mean_size": 56.8, "mean_absolute_difference_in_changes_between_members_as_percent_of_their_mean_size": 300.0}}}]}